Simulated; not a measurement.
{"series": "Wet etching by OH⁻, with 3 further water molecules: Si–OH, with H or SiH₃ on the centre", "what_changes": "the number of SiH₃ groups on the centre", "about": "These values are gathered from the members' own records, and the series may have further members that aren't given here. A pair of members is compared in the methods that have both. The methods disagree on it if two put it in opposite orders, each by more than any stated margin, and it's otherwise too close to tell if one is within that margin. Signs are counted likewise. A percentage is null where the mean size is within the margin. Agreement between methods doesn't show that they're right.", "quantities": [{"quantity": "the free-energy barrier at 25 °C, in kJ/mol, as the largest rise from the separate reactants, their complex or an intermediate", "methods_and_checks": ["Each cluster is a free molecule, whose name gives the bond that breaks after a dash, or as atoms 1 and 2 of its SMILES, and one step's rate isn't a film's etch rate. The functionals' values are def2-TZVPD single points by PySCF 2.15.1, in SMD water unless another continuum is named, on B3LYP-D4's structures, which a learned potential proposed, and with B3LYP-D4's vibrations. Any CCSD(T) is Psi4 1.11's DLPNO, with MP2's correction to the basis limit and ωB97M-V's solvation. The separate reactants are the cluster alone, and the etchant with its waters, each at 1 mol/L but for water, which is pure. Every method's barrier is along the path whose top is the lowest found by ωB97M-V, though it may start from a minimum beside that path, and every method's highest free energy is on that same path, which needn't be the lowest by the other methods. These calculations missed their check against measurements. ωB97M-V's barriers are 13 kJ/mol (17%) off on average for molecules in water, and order 49 of 53 clearly different pairs rightly, but its differences are about as far off as the measured ones are large. Against films' etch rates it's 27 kJ/mol (30%) off for Si, Ge and their compounds, and 44 (54%) too low for metals' oxides. It orders only 24 of 35 clear pairs of films rightly, and wrongly makes nitride faster than silica in dilute HF, and Ge slower than Si in H₂O₂.", "Water's own path also runs in such a bath, so a barrier above water's doesn't mean that this etchant slows the step."], "members": [{"member": "SiH₃–OH", "note": "Associative.", "ωB97M-V": 50.4, "PBE0-D3(BJ)": 53.0, "r²SCAN-D4": 53.0, "LC-ωPBE-D3(BJ)": 50.6, "CCSD(T)": 55.4, "ωB97M-V in C-PCM": 51.8}, {"member": "SiH₂(SiH₃)–OH", "note": "Associative.", "ωB97M-V": 50.4, "PBE0-D3(BJ)": 53.3, "r²SCAN-D4": 50.6, "LC-ωPBE-D3(BJ)": 51.7, "CCSD(T)": 58.9, "ωB97M-V in C-PCM": 48.1}, {"member": "SiH(SiH₃)₂–OH", "note": "Associative.", "ωB97M-V": 48.4, "PBE0-D3(BJ)": 55.7, "r²SCAN-D4": 53.0, "LC-ωPBE-D3(BJ)": 51.1, "ωB97M-V in C-PCM": 50.2}, {"member": "Si(SiH₃)₃–OH", "note": "Associative.", "ωB97M-V": 52.3, "PBE0-D3(BJ)": 60.7, "r²SCAN-D4": 57.2, "CCSD(T)": 63.4, "ωB97M-V in C-PCM": 53.9}]}, {"quantity": "the path's highest free energy above the separate reactants at 25 °C, in kJ/mol", "methods_and_checks": ["Each cluster is a free molecule, whose name gives the bond that breaks after a dash, or as atoms 1 and 2 of its SMILES, and one step's rate isn't a film's etch rate. The functionals' values are def2-TZVPD single points by PySCF 2.15.1, in SMD water unless another continuum is named, on B3LYP-D4's structures, which a learned potential proposed, and with B3LYP-D4's vibrations. Any CCSD(T) is Psi4 1.11's DLPNO, with MP2's correction to the basis limit and ωB97M-V's solvation. The separate reactants are the cluster alone, and the etchant with its waters, each at 1 mol/L but for water, which is pure. Every method's barrier is along the path whose top is the lowest found by ωB97M-V, though it may start from a minimum beside that path, and every method's highest free energy is on that same path, which needn't be the lowest by the other methods. These calculations missed their check against measurements. ωB97M-V's barriers are 13 kJ/mol (17%) off on average for molecules in water, and order 49 of 53 clearly different pairs rightly, but its differences are about as far off as the measured ones are large. Against films' etch rates it's 27 kJ/mol (30%) off for Si, Ge and their compounds, and 44 (54%) too low for metals' oxides. It orders only 24 of 35 clear pairs of films rightly, and wrongly makes nitride faster than silica in dilute HF, and Ge slower than Si in H₂O₂.", "Water's own path also runs in such a bath, so a barrier above water's doesn't mean that this etchant slows the step."], "members": [{"member": "SiH₃–OH", "ωB97M-V": 39.1, "PBE0-D3(BJ)": 41.2, "r²SCAN-D4": 36.0, "LC-ωPBE-D3(BJ)": 45.1, "CCSD(T)": 43.1, "ωB97M-V in C-PCM": 36.2}, {"member": "SiH₂(SiH₃)–OH", "PBE0-D3(BJ)": 42.1, "r²SCAN-D4": 33.5, "LC-ωPBE-D3(BJ)": 47.5, "CCSD(T)": 46.9, "ωB97M-V in C-PCM": 33.5}, {"member": "SiH(SiH₃)₂–OH", "ωB97M-V": 34.7, "PBE0-D3(BJ)": 40.5, "r²SCAN-D4": 34.4, "LC-ωPBE-D3(BJ)": 41.5, "CCSD(T)": 39.9, "ωB97M-V in C-PCM": 32.3}, {"member": "Si(SiH₃)₃–OH", "ωB97M-V": 34.4, "PBE0-D3(BJ)": 40.7, "r²SCAN-D4": 33.4, "CCSD(T)": 41.8, "ωB97M-V in C-PCM": 31.6}]}]}